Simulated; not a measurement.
{"subject": "Diffusion of F along the coincidence interface of Rh(111) with N-terminated TiN(111)", "series": ["Solutes and the host's own atoms diffusing along the coincidence interface of Rh(111) with N-terminated TiN(111), in which the moving element changes", "Diffusion of F along interfaces of Rh (fcc), in which the liner or cap changes"], "method": "Plane-wave PAW r²SCAN, at a cutoff of 570 eV, with no spin–orbit coupling, zero-point energy, tunnelling or entropy. The periodic cell has 187 sites and one defect, 10.7 Å from its images. Its size is fixed, as are the atoms at its second interface, 12.7 Å away through the Rh and 9.0 Å on the other side. The perfect crystal's cell has 108 sites, and meshes that are about as dense. A learned potential proposed the defect's forms and the hops between them, some of several atoms at once, from 4.5 Å into the Rh, where heights are negative, to 1.0 Å beyond the interface. The guest wasn't tried on the sites of the TiN or inside that, where it may lie lower. An optimiser of ours then relaxed on r²SCAN's forces the forms that might be lowest, and the forms and saddles of the lowest routes, aiming at 0.03 eV/Å, on 4 k-points and with a Gaussian smearing of 0.25 eV. Those runs had no spin. Hops in which atoms pass from site to site in a ring round the cell were left out. Each relaxed hop was traced from end to end, in steps that move no atom by more than about 1 Å, so a short one may have no points but its ends and its top. No frequencies were calculated. Each energy is a single point on 25 k-points, with a search for lower electronic states, extrapolated from a smearing of 0.15 eV. There the program solves a few k-points and interpolates to the rest, and the search's trials take a coarser mesh. The other methods are such single points on r²SCAN's deciding structures, on 25 k-points, scaled to their own volume of Rh: PBEsol (510 eV, lengths × 0.9943) and RPBE (510 eV, lengths × 1.0142). Lengths, charges and moments are r²SCAN's. A route is a chain of hops that carries F on without end, at least partly along the named direction, and its migration barrier is its highest point over that defect's lowest form. A guest and its vacancy or extra atom travel together, within about half the cell's width, so routes on which they part are left out. Each activation energy counts from the lowest state in its own cell, so where the interface binds the mover it can have a higher one than the crystal and still carry more. An activation energy adds the cost of forming that defect from the lowest state of F in the same cell, with the host's atoms taken from or given to the perfect crystal.", "known_errors": "In random cases without a gap, a second search, twice as hard and on another potential, changed the easiest direction's value by 0.03 eV on average (2% of the mean value), and by over 0.1 eV in 4 of 32, and the other direction's by 0.02 eV on average (1% of the mean value), and by over 0.1 eV in 3 of 32. In tests, mostly of metals' grain boundaries, a new search in a cell of about twice the area changed the easiest direction's value by 0.15 eV on average (8% of the mean value), and by over 0.1 eV in 7 of 12, and the other direction's by 0.13 eV on average (6% of the mean value), and by over 0.1 eV in 3 of 11. One ordered boundary or interface at 0 K isn't a real one, which is more disordered and has many routes.", "lab_check": "This sort missed its lab check, of activation energies along wires' interfaces. Differences between liners or caps were off by 0.39 eV, or 128% of their measured size. Real liners and caps are often amorphous, and ours are crystals.", "clean_interface": {"method": "r²SCAN", "surface_cells_of_wire_and_partner": [16, 13], "angle_between_their_shortest_lattice_vectors_deg": 13.9, "wire_strain_percent": 0, "partner_principal_strains_percent": [-0.4, -0.4], "wire_thickness_A": 12.7, "partner_thickness_A": 8.9, "wire_atoms_in_a_full_layer": 16, "wire_atoms_added_at_the_interface": 0, "wires_outer_layers": [{"atoms": 16, "spacing_from_the_partners_first_layer_A": 1.83}], "pairs_across_the_interface": {"Rh-N": {"shortest_A": 1.98, "within_2.56_A": {"pairs_per_nm2": 19.0, "mean_A": 2.12}}, "Rh-Ti": {"shortest_A": 2.86, "within_3.62_A": {"pairs_per_nm2": 33.0, "mean_A": 3.22}}}, "work_of_separation_J_m2": 2.13, "work_of_parting_one_layer_within_the_wire_J_m2": 4.41, "found_by": "learned potentials' searches over translations and the number of the wire's atoms, with the lowest forms relaxed in r²SCAN. The orientation and termination were chosen, and the interface was kept sharp."}, "doubts": ["Some of these results are doubtful; see the notes after them."], "in_the_perfect_crystal": [{"defect": "F on a site", "searched": {"PET-MAD": {"starts": 5, "forms": 1}, "r²SCAN": {"forms": 1}}, "forms": [{"form": "A", "F": {"neighbours_A": {"Rh": [2.3, 2.32, 2.32]}, "next_atom_beyond_those_A": 2.74, "Voronoi_volume_A3": 13.7, "from_the_nearest_Rh_site_A": 0.54, "Bader_charge_e": -0.68}, "over_the_lowest_form_eV": {"r²SCAN": 0.0}}], "lowest_form_over_the_lowest_state_of_F_here_eV": {"r²SCAN": 0.0, "PBEsol": 0.0, "RPBE": 0.0}}, {"defect": "F in place of Rh, with one Rh vacancy", "searched": {"PET-MAD": {"starts": 24, "forms": 8, "paths": 136}, "r²SCAN": {"forms": 1, "paths": 1}}, "forms": [{"form": "A", "F": {"neighbours_A": {"Rh": [2.29, 2.3, 2.31, 2.32]}, "next_atom_beyond_those_A": 3.01, "Voronoi_volume_A3": 16.3, "from_the_nearest_Rh_site_A": 1.34, "Bader_charge_e": -0.68}, "emptiest_Rh_site_before_it_was_emptied": {"neighbours_A": {"Rh": [2.69, 2.69, 2.69, 2.69, 2.69, 2.69, 2.69, 2.69, 2.69, 2.69, 2.69, 2.69]}, "next_atom_beyond_those_A": 3.8, "Voronoi_volume_A3": 13.7}, "nearest_atom_to_that_site_now_A": 1.34, "F_to_that_A": 1.34, "over_the_lowest_form_eV": {"r²SCAN": 0.0}}], "lowest_form_over_the_lowest_state_of_F_here_eV": {"r²SCAN": 0.72, "PBEsol": 0.96, "RPBE": 0.68}, "main_hops": [{"hop": 1, "between_forms": ["A", "A"], "atoms_that_move_A": [["Rh", 2.65], ["F", 1.34]], "F_at_the_top": {"neighbours_A": {"Rh": [2.11, 2.43, 2.5, 2.51, 2.57, 2.66, 2.73, 2.77, 2.79]}, "next_atom_beyond_those_A": 2.96, "Voronoi_volume_A3": 12.9, "Bader_charge_e": -0.69}, "top_over_its_two_ends_eV": {"r²SCAN": [1.91, 1.91]}, "top_over_the_lowest_form_eV": {"r²SCAN": 1.91}}], "lowest_route_in_any_direction": {"hops_in_a_repeat": 2, "repeat_A": 2.69, "highest_hop": 1, "migration_barrier_eV": {"r²SCAN": 1.91, "PBEsol": 2.0, "RPBE": 1.81}}}, {"defect": "F as an interstitial", "searched": {"PET-MAD": {"starts": 23, "forms": 2, "paths": 8}, "r²SCAN": {"forms": 2, "paths": 1}}, "forms": [{"form": "A", "F": {"neighbours_A": {"Rh": [1.99, 1.99, 1.99, 1.99]}, "next_atom_beyond_those_A": 3.15, "Voronoi_volume_A3": 11.0, "Bader_charge_e": -0.65}, "over_the_lowest_form_eV": {"r²SCAN": 0.0}}, {"form": "B", "F": {"neighbours_A": {"Rh": [2.13, 2.14, 2.14, 2.16, 2.16, 2.17]}, "next_atom_beyond_those_A": 3.24, "Voronoi_volume_A3": 9.9, "Bader_charge_e": -0.7}, "over_the_lowest_form_eV": {"r²SCAN": 1.04}}], "lowest_form_over_the_lowest_state_of_F_here_eV": {"r²SCAN": 1.42, "PBEsol": 1.62, "RPBE": 1.52}, "main_hops": [{"hop": 1, "between_forms": ["A", "B"], "atoms_that_move_A": [["F", 1.67]], "F_at_the_top": {"neighbours_A": {"Rh": [2.13, 2.14, 2.14, 2.16, 2.16, 2.17]}, "next_atom_beyond_those_A": 3.24, "Voronoi_volume_A3": 9.9, "Bader_charge_e": -0.7}, "top": "Its higher end, as no barrier was found between the two.", "top_over_its_two_ends_eV": {"r²SCAN": [1.04, 0.0]}, "top_over_the_lowest_form_eV": {"r²SCAN": 1.04}}], "lowest_route_in_any_direction": {"hops_in_a_repeat": 2, "repeat_A": 2.69, "highest_hop": 1, "migration_barrier_eV": {"r²SCAN": 1.04, "PBEsol": 0.84, "RPBE": 0.8}}}], "at_the_interface": [{"defect": "F on a site", "searched": {"PET-MAD": {"starts": 28, "forms": 14}, "r²SCAN": {"forms": 2}}, "forms": [{"form": "A", "F": {"height_A": -1.18, "neighbours_A": {"Rh": [2.19, 2.25, 2.46, 2.69, 2.69, 2.73], "N": [2.6, 2.67]}, "next_atom_beyond_those_A": 2.8, "Voronoi_volume_A3": 13.1, "from_the_nearest_Rh_site_A": 0.64, "Bader_charge_e": -0.68}, "over_the_lowest_form_eV": {"r²SCAN": 0.0}}], "lowest_form_over_the_lowest_state_of_F_here_eV": {"r²SCAN": 0.07, "PBEsol": 0.0, "RPBE": 0.19}}, {"defect": "F in place of Rh, with one Rh vacancy", "searched": {"PET-MAD": {"starts": 292, "forms": 231, "paths": 246}, "r²SCAN": {"forms": 10, "paths": 9, "further_tops_looked_at": 12}}, "forms": [{"form": "A", "F": {"height_A": -1.17, "neighbours_A": {"Rh": [2.16, 2.2, 2.23]}, "next_atom_beyond_those_A": 2.48, "Voronoi_volume_A3": 15.1, "from_the_nearest_Rh_site_A": 1.32, "Bader_charge_e": -0.66}, "emptiest_Rh_site_before_it_was_emptied": {"height_A": -0.86, "neighbours_A": {"N": [2.24, 2.27]}, "next_atom_beyond_those_A": 2.58, "Voronoi_volume_A3": 12.8}, "nearest_atom_to_that_site_now_A": 1.49, "F_to_that_A": 1.49, "over_the_lowest_form_eV": {"r²SCAN": 0.0}}, {"form": "B", "F": {"height_A": -1.15, "neighbours_A": {"Rh": [2.12, 2.17, 2.23]}, "next_atom_beyond_those_A": 2.52, "Voronoi_volume_A3": 15.0, "from_the_nearest_Rh_site_A": 1.28, "Bader_charge_e": -0.66}, "emptiest_Rh_site_before_it_was_emptied": {"height_A": -0.86, "neighbours_A": {"N": [2.24, 2.27]}, "next_atom_beyond_those_A": 2.58, "Voronoi_volume_A3": 12.8}, "nearest_atom_to_that_site_now_A": 1.61, "F_to_that_A": 1.61, "over_the_lowest_form_eV": {"r²SCAN": 0.1}}, {"form": "C", "F": {"height_A": -1.15, "neighbours_A": {"Rh": [2.14, 2.18, 2.21]}, "next_atom_beyond_those_A": 2.58, "Voronoi_volume_A3": 14.9, "from_the_nearest_Rh_site_A": 1.17, "Bader_charge_e": -0.66}, "emptiest_Rh_site_before_it_was_emptied": {"height_A": -0.94, "neighbours_A": {"N": [2.0]}, "next_atom_beyond_those_A": 2.64, "Voronoi_volume_A3": 13.0}, "nearest_atom_to_that_site_now_A": 1.64, "F_to_that_A": 1.64, "over_the_lowest_form_eV": {"r²SCAN": 0.58}}, {"form": "D", "F": {"height_A": -1.16, "neighbours_A": {"Rh": [2.14, 2.15, 2.27]}, "next_atom_beyond_those_A": 2.55, "Voronoi_volume_A3": 15.0, "from_the_nearest_Rh_site_A": 1.35, "Bader_charge_e": -0.68}, "emptiest_Rh_site_before_it_was_emptied": {"height_A": -0.86, "neighbours_A": {"N": [2.24, 2.27]}, "next_atom_beyond_those_A": 2.58, "Voronoi_volume_A3": 12.8}, "nearest_atom_to_that_site_now_A": 1.36, "F_to_that_A": 1.36, "host_atoms_well_off_their_sites": 1, "over_the_lowest_form_eV": {"r²SCAN": 0.83}}], "lowest_form_over_the_lowest_state_of_F_here_eV": {"r²SCAN": 0.0, "PBEsol": 0.28, "RPBE": 0.0}, "main_hops": [{"hop": 1, "between_forms": ["one that isn't listed", "one that isn't listed"], "atoms_that_move_A": [["Rh", 2.85], ["F", 1.01]], "F_at_the_top": {"height_A": -1.12, "neighbours_A": {"Rh": [2.15, 2.17, 2.32, 2.52], "N": [2.44, 2.7]}, "next_atom_beyond_those_A": 2.77, "Voronoi_volume_A3": 13.0, "Bader_charge_e": -0.68}, "top_over_the_lowest_form_eV": {"r²SCAN": 1.68}}, {"hop": 2, "between_forms": ["C", "D"], "atoms_that_move_A": [["Rh", 2.15], ["F", 1.49]], "F_at_the_top": {"height_A": -1.03, "neighbours_A": {"Rh": [2.13, 2.14]}, "next_atom_beyond_those_A": 2.46, "Voronoi_volume_A3": 13.0, "Bader_charge_e": -0.68}, "top_over_its_two_ends_eV": {"r²SCAN": [1.15, 0.9]}, "top_over_the_lowest_form_eV": {"r²SCAN": 1.73}}, {"hop": 3, "between_forms": ["D", "A"], "atoms_that_move_A": [["Rh", 2.31], ["F", 1.38]], "F_at_the_top": {"height_A": -1.06, "neighbours_A": {"Rh": [2.09, 2.25, 2.45, 2.49], "N": [2.55, 2.7]}, "next_atom_beyond_those_A": 2.71, "Voronoi_volume_A3": 12.3, "Bader_charge_e": -0.67}, "top_over_its_two_ends_eV": {"r²SCAN": [0.91, 1.74]}, "top_over_the_lowest_form_eV": {"r²SCAN": 1.74}}], "lowest_route_along_[-101]": {"hops_in_a_repeat": 16, "repeat_A": {"[-101]": 5.38, "[1-21]": 9.31}, "highest_hop": 3, "migration_barrier_eV": {"r²SCAN": 1.74, "PBEsol": 1.96, "RPBE": 1.66}}, "lowest_route_along_[1-21]": {"hops_in_a_repeat": 16, "repeat_A": {"[-101]": 5.38, "[1-21]": 9.31}, "highest_hop": 3, "migration_barrier_eV": {"r²SCAN": 1.74, "PBEsol": 1.96, "RPBE": 1.66}}}, {"defect": "F as an interstitial", "searched": {"PET-MAD": {"starts": 169, "forms": 49, "paths": 226}, "r²SCAN": {"forms": 10, "paths": 7, "further_tops_looked_at": 12}}, "forms": [{"form": "A", "F": {"height_A": -1.28, "neighbours_A": {"Rh": [2.06, 2.14, 2.21, 2.24]}, "next_atom_beyond_those_A": 2.57, "Voronoi_volume_A3": 11.7, "Bader_charge_e": -0.71}, "atoms_between_sites": ["F", "Rh", "Rh"], "host_atoms_well_off_their_sites": 2, "over_the_lowest_form_eV": {"r²SCAN": 0.0}}, {"form": "B", "F": {"height_A": -2.11, "neighbours_A": {"Rh": [2.04, 2.06, 2.08, 2.19]}, "next_atom_beyond_those_A": 2.84, "Voronoi_volume_A3": 11.5, "Bader_charge_e": -0.68}, "atoms_between_sites": ["F", "Rh"], "host_atoms_well_off_their_sites": 1, "over_the_lowest_form_eV": {"r²SCAN": 0.18}}, {"form": "C", "F": {"height_A": -1.49, "neighbours_A": {"Rh": [1.95, 2.15, 2.19, 2.26, 2.44]}, "next_atom_beyond_those_A": 2.64, "Voronoi_volume_A3": 11.0, "Bader_charge_e": -0.71}, "atoms_between_sites": ["F", "Rh"], "host_atoms_well_off_their_sites": 1, "over_the_lowest_form_eV": {"r²SCAN": 0.57}}, {"form": "D", "F": {"height_A": -1.45, "neighbours_A": {"Rh": [1.98, 2.0, 2.07, 2.21]}, "next_atom_beyond_those_A": 2.57, "Voronoi_volume_A3": 11.4, "Bader_charge_e": -0.69}, "atoms_between_sites": ["F", "Rh"], "host_atoms_well_off_their_sites": 1, "over_the_lowest_form_eV": {"r²SCAN": 0.66}}, {"form": "E", "F": {"height_A": -1.34, "neighbours_A": {"Rh": [2.0, 2.04, 2.11, 2.12]}, "next_atom_beyond_those_A": 2.67, "Voronoi_volume_A3": 11.5, "Bader_charge_e": -0.69}, "atoms_between_sites": ["F", "Rh"], "host_atoms_well_off_their_sites": 1, "over_the_lowest_form_eV": {"r²SCAN": 0.73}}], "lowest_form_over_the_lowest_state_of_F_here_eV": {"r²SCAN": 1.81, "PBEsol": 1.45, "RPBE": 1.88}, "main_hops": [{"hop": 1, "between_forms": ["C", "B"], "atoms_that_move_A": [["F", 1.37]], "F_at_the_top": {"height_A": -1.85, "neighbours_A": {"Rh": [1.98, 2.05, 2.1]}, "next_atom_beyond_those_A": 2.46, "Voronoi_volume_A3": 11.2, "Bader_charge_e": -0.7}, "top_over_its_two_ends_eV": {"r²SCAN": [0.09, 0.48]}, "top_over_the_lowest_form_eV": {"r²SCAN": 0.67}}, {"hop": 2, "between_forms": ["D", "C"], "atoms_that_move_A": [["F", 2.23], ["Rh", 0.97], ["Rh", 0.92]], "F_at_the_top": {"height_A": -1.4, "neighbours_A": {"Rh": [2.0, 2.02, 2.15, 2.19], "N": [2.5]}, "next_atom_beyond_those_A": 3.0, "Voronoi_volume_A3": 11.8, "Bader_charge_e": -0.68}, "top_over_its_two_ends_eV": {"r²SCAN": [0.21, 0.29]}, "top_over_the_lowest_form_eV": {"r²SCAN": 0.87}}, {"hop": 3, "between_forms": ["E", "D"], "atoms_that_move_A": [["F", 2.29]], "F_at_the_top": {"height_A": -1.58, "neighbours_A": {"Rh": [1.98, 2.2, 2.21, 2.24, 2.25]}, "next_atom_beyond_those_A": 2.6, "Voronoi_volume_A3": 10.8, "Bader_charge_e": -0.71}, "top_over_its_two_ends_eV": {"r²SCAN": [0.19, 0.27]}, "top_over_the_lowest_form_eV": {"r²SCAN": 0.92}}, {"hop": 4, "between_forms": ["E", "D"], "atoms_that_move_A": [["F", 2.1], ["Rh", 0.88]], "F_at_the_top": {"height_A": -1.63, "neighbours_A": {"Rh": [2.02, 2.07, 2.15]}, "next_atom_beyond_those_A": 2.37, "Voronoi_volume_A3": 10.9, "Bader_charge_e": -0.71}, "top_over_its_two_ends_eV": {"r²SCAN": [0.27, 0.34]}, "top_over_the_lowest_form_eV": {"r²SCAN": 1.0}}], "lowest_route_along_[-101]": {"hops_in_a_repeat": 9, "repeat_A": {"[-101]": 10.75, "[1-21]": 0.0}, "highest_hop": 4, "migration_barrier_eV": {"r²SCAN": 1.0, "PBEsol": 1.29, "RPBE": 0.94}}, "lowest_route_along_[1-21]": {"hops_in_a_repeat": 9, "repeat_A": {"[-101]": 5.37, "[1-21]": 9.31}, "highest_hop": 4, "migration_barrier_eV": {"r²SCAN": 1.0, "PBEsol": 1.29, "RPBE": 0.94}}}], "result": {"in the perfect crystal": {"carried_in_r²SCAN_by": "F as an interstitial", "activation_energy_eV": {"r²SCAN": 2.46, "PBEsol": 2.47, "RPBE": 2.32}}, "along [-101]": {"carried_in_r²SCAN_by": "F in place of Rh, with one Rh vacancy", "activation_energy_eV": {"r²SCAN": 1.74, "PBEsol": 2.23, "RPBE": 1.66}}, "along [1-21]": {"carried_in_r²SCAN_by": "F in place of Rh, with one Rh vacancy", "activation_energy_eV": {"r²SCAN": 1.74, "PBEsol": 2.23, "RPBE": 1.66}}, "segregation_energy_eV_negative_if_bound": {"r²SCAN": -1.79, "PBEsol": -1.62, "RPBE": -1.84}, "easiest_top_over_the_lowest_state_in_the_perfect_crystal_eV": {"r²SCAN": -0.05, "PBEsol": 0.61, "RPBE": -0.18}, "easiest_direction_less_the_perfect_crystal_eV": {"r²SCAN": -0.72, "PBEsol": -0.23, "RPBE": -0.66}, "agreement": "The methods agree on the sign. In r²SCAN, PBEsol and RPBE the activation energy is lower along the interface. They span 0.49 eV, or 68% of the largest.", "with_the_segregation_energy_counted": {"about": "That difference plus the segregation energy is the change in the activation energy of the flux of F, while it's dilute and in equilibrium with the perfect crystal. A strongly bound one soon fills its sites, and then gains less.", "easiest_direction_less_the_perfect_crystal_eV": {"r²SCAN": -2.51, "PBEsol": -1.86, "RPBE": -2.51}, "agreement": "The methods agree on the sign. In r²SCAN, PBEsol and RPBE that flux has a lower activation energy along the interface. They span 0.65 eV, or 26% of the largest."}, "log10_rates": {"about": "The common logarithm of (kT/h) exp(−E/kT), per second, with that activation energy as E. The prefactor is assumed, and entropies and correlation are left out, so it may be off by a few powers of ten.", "at_100_C": {"easiest direction": {"r²SCAN": -10.6, "PBEsol": -17.2, "RPBE": -9.5, "spread": 7.7}, "perfect crystal": {"r²SCAN": -20.3, "PBEsol": -20.5, "RPBE": -18.4, "spread": 2.1}}, "at_400_C": {"easiest direction": {"r²SCAN": 0.1, "PBEsol": -3.5, "RPBE": 0.7, "spread": 4.2}, "perfect crystal": {"r²SCAN": -5.3, "PBEsol": -5.3, "RPBE": -4.2, "spread": 1.1}}}}, "structures": {"of": "F in place of Rh, with one Rh vacancy, at the interface, relaxed in r²SCAN", "cell_A": [[10.7495, 0.0, 0.0], [-5.3747, 9.3093, 0.0], [-5.3747, 3.1031, 21.6533]], "interface_at_z_A": 10.83, "symbols": "Ti Ti Ti Ti Ti Ti Ti Ti Ti Ti Ti Ti Ti N N N N N N N N N N N N N Rh Rh Rh Rh Rh Rh Rh Rh Rh Rh Rh Rh Rh Rh Rh Rh N N N N N N N N N N N N N Ti Ti Ti Ti Ti Ti Ti Ti Ti Ti Ti Ti Ti N N N N N N N N N N N N N Ti Ti Ti Ti Ti Ti Ti Ti Ti Ti Ti Ti Ti N N N N N N N N N N N N N Rh Rh Rh Rh Rh Rh Rh Rh Rh Rh Rh Rh Rh Rh Rh Rh Rh Rh Rh Rh Rh Rh Rh Rh Rh Rh Rh Rh Rh Rh Rh Rh Rh Rh Rh Rh Rh Rh Rh Rh Rh Rh Rh Rh Rh Rh Rh Rh Rh Rh Rh Rh Rh Rh Rh Rh Rh Rh Rh Rh Rh Rh Rh Rh Rh Rh Rh Rh Rh Rh Rh Rh Rh Rh Rh Rh Rh Rh F", "lowest_form_A": [[-1.63, 6.72, 17.83], [-3.73, 8.83, 17.93], [-4.52, 5.94, 17.79], [-5.84, 10.97, 17.79], [-6.61, 8.07, 17.83], [3.3, 5.22, 17.79], [-2.48, 3.81, 17.78], [-8.7, 10.27, 17.78], [1.26, 7.42, 17.79], [0.38, 4.55, 17.79], [5.37, 3.11, 17.78], [-0.82, 9.6, 17.79], [-2.95, 11.71, 17.83], [-3.28, 7.12, 18.84], [-5.44, 9.3, 18.84], [-6.2, 6.38, 18.72], [-7.46, 11.47, 18.85], [2.49, 8.59, 18.72], [1.65, 5.73, 18.67], [-4.15, 4.29, 18.85], [0.42, 10.74, 18.85], [-0.37, 7.92, 18.72], [-1.25, 5.03, 18.72], [3.7, 3.57, 18.72], [-2.47, 10.08, 18.84], [0.76, 2.89, 18.72], [-5.03, 3.46, 20.6], [-6.44, 5.83, 20.63], [-7.84, 8.12, 20.63], [-9.17, 10.39, 20.6], [-2.36, 3.34, 20.6], [-3.79, 5.76, 20.55], [-5.13, 8.16, 20.62], [-6.36, 10.42, 20.55], [0.4, 3.37, 20.63], [-1.06, 5.63, 20.63], [-2.45, 7.96, 20.62], [-3.61, 10.38, 20.62], [3.08, 3.44, 20.63], [1.65, 5.73, 20.65], [0.23, 7.99, 20.63], [-1.03, 10.32, 20.55], [-2.09, 2.23, 11.75], [-4.19, 4.36, 11.67], [0.33, 10.75, 11.68], [4.53, 6.44, 11.8], [3.64, 3.57, 11.81], [-2.55, 10.02, 11.72], [2.49, 8.59, 11.76], [1.64, 5.74, 11.85], [0.77, 2.88, 11.8], [-5.4, 9.29, 11.7], [-0.43, 7.9, 11.78], [-1.27, 5.09, 11.82], [-3.32, 7.18, 11.68], [-0.88, 3.4, 12.69], [-2.95, 5.53, 12.74], [6.97, 2.64, 12.6], [-4.99, 7.66, 12.72], [4.9, 4.76, 12.7], [4.07, 1.88, 12.72], [-7.03, 9.84, 12.63], [2.89, 6.94, 12.72], [2.01, 4.06, 12.73], [-4.19, 10.5, 12.72], [0.83, 9.11, 12.64], [-0.02, 6.25, 12.73], [-2.1, 8.36, 12.74], [-2.51, 3.84, 14.04], [-4.56, 5.98, 14.06], [5.35, 3.12, 14.03], [-6.63, 8.13, 14.06], [3.29, 5.26, 14.09], [2.44, 2.39, 14.08], [2.04, 10.29, 14.01], [1.22, 7.42, 14.08], [0.39, 4.55, 14.09], [-5.82, 10.98, 14.05], [-0.86, 9.56, 14.05], [-1.68, 6.71, 14.07], [-3.75, 8.84, 14.07], [-1.28, 5.04, 15.27], [-3.32, 7.18, 15.3], [-4.16, 4.29, 15.25], [-5.39, 9.31, 15.28], [-6.19, 6.44, 15.26], [3.71, 3.56, 15.26], [-7.48, 11.48, 15.23], [2.48, 8.63, 15.24], [1.64, 5.74, 15.26], [0.79, 2.86, 15.26], [0.4, 10.76, 15.23], [-0.43, 7.92, 15.26], [-2.52, 10.03, 15.29], [-2.91, 5.49, 16.47], [-4.97, 7.65, 16.5], [4.95, 4.77, 16.46], [-7.05, 9.8, 16.46], [2.88, 6.94, 16.43], [2.05, 4.06, 16.44], [-3.74, 2.63, 16.46], [0.82, 9.09, 16.45], [-0.02, 6.22, 16.43], [-0.86, 3.34, 16.45], [-1.25, 11.22, 16.47], [-2.09, 8.37, 16.5], [-4.15, 10.5, 16.5], [-3.71, 8.82, 1.16], [0.3, 1.85, 1.14], [-1.05, 4.2, 1.16], [-2.38, 6.52, 1.14], [-1.01, 8.83, 1.14], [2.99, 1.82, 1.14], [1.63, 4.15, 1.13], [0.32, 6.53, 1.14], [1.7, 8.83, 1.15], [5.7, 1.84, 1.16], [4.33, 4.13, 1.16], [3.04, 6.47, 1.14], [4.38, 8.82, 1.14], [8.38, 1.85, 1.16], [7.03, 4.17, 1.16], [5.69, 6.48, 1.14], [-2.36, 8.04, 3.33], [1.67, 1.06, 3.33], [0.33, 3.39, 3.33], [-1.01, 5.72, 3.34], [0.32, 8.04, 3.32], [4.35, 1.06, 3.33], [3.01, 3.38, 3.36], [1.67, 5.72, 3.34], [3.01, 8.03, 3.33], [7.04, 1.06, 3.34], [5.71, 3.39, 3.35], [4.36, 5.72, 3.34], [-5.04, 8.04, 3.33], [-1.01, 1.05, 3.33], [-2.35, 3.39, 3.34], [-3.69, 5.72, 3.34], [-1.01, 7.26, 5.54], [-2.35, 9.59, 5.54], [1.68, 2.6, 5.53], [0.33, 4.92, 5.53], [1.67, 7.25, 5.51], [0.33, 9.59, 5.53], [4.38, 2.61, 5.54], [3.03, 4.92, 5.53], [4.37, 7.25, 5.52], [3.02, 9.58, 5.5], [7.06, 2.6, 5.54], [5.72, 4.93, 5.54], [-3.69, 7.26, 5.54], [-5.04, 9.59, 5.54], [-1.02, 2.59, 5.54], [-2.35, 4.93, 5.55], [0.33, 6.46, 7.72], [-1.03, 8.82, 7.76], [3.07, 1.85, 7.74], [1.71, 4.15, 7.72], [3.03, 6.48, 7.7], [1.62, 8.77, 7.67], [5.73, 1.84, 7.75], [4.41, 4.19, 7.73], [5.74, 6.52, 7.74], [4.36, 8.79, 7.69], [8.41, 1.75, 7.65], [-3.64, 4.15, 7.76], [-2.34, 6.46, 7.74], [-3.7, 8.82, 7.72], [0.36, 1.79, 7.75], [-0.96, 4.1, 7.72], [1.7, 5.73, 9.87], [0.21, 7.98, 9.89], [-0.79, 10.43, 9.97], [3.15, 3.44, 9.89], [4.4, 5.87, 9.89], [2.91, 8.1, 9.84], [5.83, 3.42, 9.91], [-3.64, 5.64, 9.97], [-5.13, 8.3, 9.92], [-2.2, 3.18, 9.91], [-1.01, 5.54, 9.89], [-2.44, 7.96, 9.93], [-3.5, 10.37, 9.93], [0.46, 3.3, 9.87], [2.82, 10.29, 9.66]], "top_of_the_easiest_route_A": [[-1.63, 6.72, 17.83], [-3.73, 8.83, 17.93], [-4.52, 5.94, 17.79], [-5.84, 10.97, 17.79], [-6.61, 8.07, 17.83], [3.3, 5.22, 17.79], [-2.48, 3.81, 17.78], [-8.7, 10.27, 17.78], [1.26, 7.42, 17.79], [0.38, 4.55, 17.79], [5.37, 3.11, 17.78], [-0.82, 9.6, 17.79], [-2.95, 11.71, 17.83], [-3.28, 7.12, 18.84], [-5.44, 9.3, 18.84], [-6.2, 6.38, 18.72], [-7.46, 11.47, 18.85], [2.49, 8.59, 18.72], [1.65, 5.73, 18.67], [-4.15, 4.29, 18.85], [0.42, 10.74, 18.85], [-0.37, 7.92, 18.72], [-1.25, 5.03, 18.72], [3.7, 3.57, 18.72], [-2.47, 10.08, 18.84], [0.76, 2.89, 18.72], [-5.03, 3.46, 20.6], [-6.44, 5.83, 20.63], [-7.84, 8.12, 20.63], [-9.17, 10.39, 20.6], [-2.36, 3.34, 20.6], [-3.79, 5.76, 20.55], [-5.13, 8.16, 20.62], [-6.36, 10.42, 20.55], [0.4, 3.37, 20.63], [-1.06, 5.63, 20.63], [-2.45, 7.96, 20.62], [-3.61, 10.38, 20.62], [3.08, 3.44, 20.63], [1.65, 5.73, 20.65], [0.23, 7.99, 20.63], [-1.03, 10.32, 20.55], [-1.99, 2.16, 11.67], [-4.08, 4.37, 11.72], [0.46, 10.77, 11.72], [4.57, 6.45, 11.79], [3.73, 3.54, 11.71], [-2.53, 10.05, 11.74], [2.54, 8.59, 11.8], [1.67, 5.73, 11.83], [0.84, 2.88, 11.76], [-5.37, 9.3, 11.69], [-0.39, 7.9, 11.82], [-1.22, 5.08, 11.82], [-3.29, 7.22, 11.78], [-0.8, 3.4, 12.69], [-2.89, 5.56, 12.74], [7.08, 2.67, 12.62], [-4.96, 7.67, 12.76], [4.99, 4.76, 12.65], [4.16, 1.89, 12.67], [-6.98, 9.82, 12.74], [2.93, 6.92, 12.72], [2.11, 4.03, 12.68], [-4.13, 10.52, 12.74], [0.88, 9.1, 12.67], [0.03, 6.25, 12.74], [-2.06, 8.41, 12.73], [-2.46, 3.83, 14.04], [-4.53, 5.99, 14.06], [5.4, 3.12, 14.02], [-6.6, 8.13, 14.07], [3.33, 5.25, 14.06], [2.49, 2.4, 14.06], [2.08, 10.28, 14.04], [1.26, 7.41, 14.08], [0.43, 4.54, 14.08], [-5.78, 10.99, 14.06], [-0.82, 9.57, 14.06], [-1.64, 6.71, 14.09], [-3.72, 8.85, 14.09], [-1.26, 5.03, 15.26], [-3.3, 7.19, 15.3], [-4.13, 4.29, 15.24], [-5.36, 9.31, 15.3], [-6.18, 6.44, 15.26], [3.74, 3.56, 15.24], [-7.44, 11.48, 15.25], [2.51, 8.61, 15.26], [1.67, 5.72, 15.25], [0.81, 2.87, 15.26], [0.44, 10.76, 15.23], [-0.4, 7.91, 15.26], [-2.49, 10.04, 15.29], [-2.89, 5.49, 16.47], [-4.95, 7.65, 16.5], [4.97, 4.77, 16.45], [-7.03, 9.8, 16.47], [2.9, 6.92, 16.43], [2.07, 4.06, 16.43], [-3.72, 2.64, 16.46], [0.83, 9.09, 16.45], [0.0, 6.22, 16.43], [-0.83, 3.34, 16.46], [-1.23, 11.23, 16.46], [-2.07, 8.37, 16.5], [-4.13, 10.5, 16.5], [-3.74, 8.82, 1.16], [0.27, 1.85, 1.14], [-1.08, 4.2, 1.15], [-2.41, 6.52, 1.14], [-1.04, 8.83, 1.14], [2.96, 1.82, 1.13], [1.59, 4.15, 1.13], [0.28, 6.54, 1.14], [1.66, 8.82, 1.16], [5.67, 1.84, 1.16], [4.3, 4.13, 1.15], [3.0, 6.47, 1.13], [4.35, 8.82, 1.14], [8.35, 1.85, 1.16], [7.0, 4.16, 1.16], [5.66, 6.48, 1.14], [-2.42, 8.04, 3.34], [1.62, 1.06, 3.33], [0.28, 3.38, 3.33], [-1.07, 5.71, 3.36], [0.27, 8.04, 3.33], [4.29, 1.06, 3.32], [2.95, 3.4, 3.32], [1.62, 5.72, 3.33], [2.96, 8.04, 3.34], [6.99, 1.05, 3.34], [5.64, 3.39, 3.33], [4.3, 5.72, 3.32], [-5.1, 8.04, 3.33], [-1.07, 1.05, 3.34], [-2.41, 3.38, 3.35], [-3.76, 5.72, 3.34], [-1.09, 7.27, 5.54], [-2.43, 9.6, 5.54], [1.61, 2.6, 5.53], [0.26, 4.92, 5.52], [1.6, 7.27, 5.53], [0.26, 9.6, 5.5], [4.29, 2.62, 5.5], [2.95, 4.94, 5.51], [4.3, 7.26, 5.54], [2.95, 9.59, 5.54], [6.98, 2.6, 5.52], [5.64, 4.94, 5.52], [-3.77, 7.26, 5.56], [-5.11, 9.59, 5.54], [-1.08, 2.59, 5.52], [-2.43, 4.92, 5.52], [0.23, 6.44, 7.7], [-1.12, 8.79, 7.66], [2.97, 1.89, 7.76], [1.61, 4.15, 7.72], [2.92, 6.5, 7.71], [1.54, 8.82, 7.72], [5.59, 1.88, 7.66], [4.28, 4.22, 7.66], [5.65, 6.49, 7.76], [4.27, 8.81, 7.73], [8.3, 1.78, 7.74], [-3.77, 4.12, 7.72], [-2.44, 6.42, 7.73], [-3.76, 8.81, 7.74], [0.3, 1.8, 7.75], [-1.07, 4.09, 7.71], [1.59, 5.7, 9.86], [0.18, 7.85, 9.91], [4.27, 5.79, 9.91], [2.82, 8.11, 9.88], [1.26, 10.56, 9.87], [4.38, 3.04, 9.87], [-3.88, 5.39, 9.94], [-5.18, 8.12, 9.92], [-6.53, 10.34, 9.95], [-2.44, 3.22, 9.9], [-1.13, 5.52, 9.89], [-2.65, 7.74, 9.97], [-3.6, 10.32, 9.94], [0.37, 3.3, 9.86], [-0.98, 9.58, 9.77]]}, "notes_on_the_results": {"doubts": ["For F as an interstitial, at the interface: the host can rebuild around it into a structure that is 1.58 eV lower in r²SCAN, at the relaxations' settings. That was set aside, so its forms here are only metastable, and a route through rebuilt ones might have a lower top.", "For F as an interstitial, at the interface: its lowest form also has Rh of the clean cell over 0.7 Å from any site, as when the guest pushes an atom aside or takes its place, or the other material flexes."]}, "run_times": ["search for forms and paths on the learned potential PET-MAD, 25 runs (107 to 188 atoms): 3 to 2,720 s each on 8 vCPUs (AMD EPYC, Intel Xeon).", "search for forms and paths on the learned potential PET-MAD, 2 runs (186 to 188 atoms): 3,787 to 4,774 s each on 16 vCPUs (AMD EPYC).", "r²SCAN relaxations of forms, paths and saddles in the DFT code, 50 runs (186 to 188 atoms): 290 to 7,740 s each on 16 vCPUs (AMD EPYC, AMD EPYC 9755, Intel Xeon, Intel Xeon 6975P-C, Intel Xeon Platinum 8124M, Intel Xeon Platinum 8259CL).", "r²SCAN single point, with a search for lower electronic states, in the DFT code, 24 runs (107 to 188 atoms): 44 to 152 s each on one H100.", "PBEsol stresses of the perfect crystal, for its lattice, in the DFT code (1 atoms): 6 s on 16 vCPUs (AMD EPYC).", "PBEsol single point, with a search for lower electronic states, in the DFT code, 12 runs (107 to 188 atoms): 22 to 53 s each on one H100.", "RPBE stresses of the perfect crystal, for its lattice, in the DFT code (1 atoms): 5 s on 16 vCPUs (AMD EPYC).", "RPBE single point, with a search for lower electronic states, in the DFT code, 13 runs (107 to 188 atoms): 24 to 83 s each on one H100.", "r²SCAN single point, with a search for lower electronic states, in the DFT code, in which at least one calculation stopped for want of memory: 90 s on 16 vCPUs (Intel Xeon).", "PBEsol single point, with a search for lower electronic states, in the DFT code (187 atoms): 1,280 s on 16 vCPUs (AMD EPYC).", "RPBE single point, with a search for lower electronic states, in the DFT code, in which at least one calculation stopped for want of memory: 93 s on 16 vCPUs (Intel Xeon).", "r²SCAN relaxations of forms, paths and saddles in the DFT code, 6 runs (107 to 109 atoms): 191 to 1,202 s each on 8 vCPUs (AMD EPYC, Intel Xeon).", "r²SCAN single point, with a search for lower electronic states, in the DFT code (108 atoms): 765 s on 16 vCPUs (Intel Xeon)."]}